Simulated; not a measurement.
{"formula": "AuGaTe2", "space_group": "Ibam", "property": "band gap", "method": {"name": "HSE06, without phonons or spin–orbit coupling, but for the values that name the coupling", "program": "dft", "known_error": "In our tests on 27 semiconductors to which it gave under 1 eV, HSE06 missed the measured gap by 0.2 eV on average."}, "notes": ["The change that spin–orbit coupling makes to the gap is from HSE06 made self-consistent with it.", "In our tests on 16 gaps under 4 eV, HSE06 with the coupling was 0.2 eV narrower than measured on average, and it can be 1 eV narrower in an ionic crystal.", "Coordinates of k are in the reciprocal axes of the conventional cell."], "caution": "Some of these results are doubtful; see the notes after them.", "values": {"band_gap_eV": 0.34, "gap_type": "direct", "valence_top_at": "zone-boundary point k = (0, 1, 0)", "conduction_bottom_at": "zone-boundary point k = (0, 1, 0)", "least_direct_gap_eV": 0.34, "band_gap_with_spin_orbit_eV": 0.29, "least_direct_gap_with_spin_orbit_eV": 0.29}, "structure": {"cell": {"a": 7.193, "b": 9.606, "c": 6.633}, "sites": [["Au", "4c", 0, 0, 0], ["Ga", "4b", 0.5, 0, 0.25], ["Te", "8j", 0.2017, 0.347, 0]], "relaxed_in": "r²SCAN+rVV10", "starting_structure": "a guess, made by putting other elements into another crystal's structure, and relaxing or resizing it with learned potentials"}, "ground_state": {"method": "r²SCAN+rVV10", "program": "dft", "energy_above_hull_meV_per_atom": 3, "band_gap_eV": 0.0, "band_gap_with_spin_orbit_eV": 0.0, "magnetic_order": "none"}, "notes_on_the_results": {"notes": ["In so narrow a gap the coupling may have inverted the bands, which this calculation doesn't check.", "The remaining notes are on the crystal's structure and ground state.", "The ground state's bands, in r²SCAN+rVV10, touch or overlap only slightly, and that functional can close a real gap."]}, "run_times": {"this_property": ["HSE06 single point with band energies, 6 runs (8 atoms): from 16 s (48 k-points, bands at 3 k-points) to 26 s (4×4×4 k-mesh, bands at 4 k-points) on 16 vCPUs (AMD EPYC), summing to 2.2 min.", "HSE06+SOC single point with band energies, 3 runs (8 atoms, 48 k-points): from 91 s (bands at 2 k-points) to 1.7 min (bands at 4 k-points) on 32 vCPUs (AMD EPYC), summing to 5.0 min.", "Together these used 3.2 vCPU-hours."]}}